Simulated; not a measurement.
{"formula": "Fr6OTe2", "space_group": "P-3m1", "property": "orbital make-up of the electronic states", "method": {"name": "r²SCAN+rVV10, with Löwdin's projections of the states", "program": "our DFT code", "known_error": "In our tests on 61 crystals, our DFT code and VASP agreed within 0.05 eV on a centre and 1 point on a share nine times in ten, but another choice of orbitals often changes a share by 10 to 60% of itself, and typically moves a centre by 0.1 eV, or by 0.3 for an early metal's d and 0.7 for a metal's p."}, "notes": ["Our DFT code projects the states on free atoms' orbitals, made orthogonal by Löwdin's method, and our own script averages over energy, so counts and shares are approximate.", "A shell's centre is the mean energy of the middle 80% of its filled states, over all its element's atoms, and its marks are the means around their 10% and 90% points. Its count includes its share of the bonds, so a formally empty shell has one too.", "What a shell has below the lowest energy that is counted, as in the 2s bands of N, O and F, is left out, so its count can be short.", "Energies are from the valence-band top, and states are counted down to −12 eV, or −17 for Te 5s. A shell may have gaps between its marks, so its centre is a mean and needn't be a level. Weight in a distant band can pull a mark far out, and the centre too.", "The shares of the highest filled and the lowest empty state are means over any states that are degenerate with them. Those within 0.3 eV can differ, since a flatter band nearby can outweigh that state.", "These states are calculated without spin–orbit coupling, which would split Te 5p.", "The remaining notes are on the crystal's structure and ground state.", "Nearly all the compounds of Fr from which the hull is built are copies of like elements' compounds, so a missing competing phase is likelier than usual.", "The gap in r²SCAN+rVV10 is typically 20 to 30% too narrow, by our tests."], "caution": "Some of these results are doubtful; see the notes after them.", "structure": {"cell": {"a": 8.283, "c": 6.658}, "sites": [["Fr", "6i", 0.17, 0.83, 0.2368], ["O", "1a", 0, 0, 0], ["Te", "2d", "1/3", "2/3", 0.762]], "relaxed_in": "r²SCAN+rVV10", "starting_structure": "a guess, made by putting other elements into another crystal's structure, with its cell estimated from like compounds, by learned potentials and a fit to DFT's volumes"}, "values": {"filled_shells": {"O 2p": {"electrons_per_atom": 5.4, "centre_eV": -0.23, "lower_mark_eV": -1.4, "upper_mark_eV": -0.1}, "Te 5s": {"electrons_per_atom": 1.9, "centre_eV": -9.14, "lower_mark_eV": -9.5, "upper_mark_eV": -7.8}, "Te 5p": {"electrons_per_atom": 5.3, "centre_eV": -0.57, "lower_mark_eV": -0.9, "upper_mark_eV": -0.2}}, "shares_within_0.3_eV_of_the_valence_band_top_percent": {"O 2p": 66, "Te 5p": 23, "the rest": 11}, "shares_within_0.3_eV_of_the_conduction_band_bottom_percent": {"Te 5s": 10, "Te 5p": 7, "O 2p": 1, "the rest": 82}, "shares_of_the_highest_filled_state_percent": {"Te 5p": 49, "O 2p": 42, "the rest": 10}, "shares_of_the_lowest_empty_state_percent": {"Te 5s": 13, "Te 5p": 3, "the rest": 84}}, "ground_state": {"method": "r²SCAN+rVV10", "program": "our DFT code", "energy_above_hull_meV_per_atom": 0, "magnetic_order": "none"}, "notes_on_the_results": {"notes": ["The rest of the states lies in shells that aren't named, such as most elements' outer s, or in no orbital, as between the atoms. At the conduction-band bottom it is so large that the named shells are a poor description. Most metals' empty p shells aren't projected on, so their neighbours' counts and shares take in part of that weight."]}, "run_times": {"this_property": ["Our DFT code, r²SCAN+rVV10 single point with density of states (9 atoms, 4×4×4 k-mesh, 576-point k-mesh for the density of states): 26 s on 16 vCPUs (Intel Xeon)."]}}